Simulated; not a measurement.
{"what": "One Ar atom of 50 eV hits β-Si₃N₄(0001) with 6.0 F and 6.0 NH per nm², along the normal, as an ion from a plasma would", "aimed_at": "point 1 of an evenly scattered sequence", "series": "Other records change one of the energy, the projectile, the angle, the aim and the surface.", "method": "Born–Oppenheimer dynamics on r²SCAN forces from plane-wave PAW DFT in VASP, at a cutoff of 400 eV, with the PAW files Si_GW, N_GW_new, H_GW, F_GW_new and Ar_GW, the Γ point, Gaussian smearing of 0.08 eV and no dipole correction. Our script moved the atoms by velocity Verlet, with a varying time step. The slab was relaxed in r²SCAN, to forces of 0.03 eV/Å, and starts at rest, with no thermal or zero-point motion. The Ar arrives as a neutral atom with 50 eV far from the surface, and stands for an ion that has been neutralised on its way in. The atoms at the slab's back are on weak springs, with friction and a mass of at least 16 daltons, so that they take up the shock as a deep solid would. Atoms over 4.9 Å to the side of the first contact have a weaker friction, which takes up what would have spread sideways, unless the projectile has touched them or they're off their sites. Spin-polarised states are tried as atoms come loose. They're also tried every 70 steps while a bond is broken. From 194 fs on, up to 32 more trials come every four steps while a recoil of B, C, N, O, S, Se, Mo or W that has been torn from its bonds has no moment, or has come back with a high spin (when a lower one is tried), and up to 20 of them every ten steps while a bond is broken and there's no spin. A torn recoil counts as loose. If a trial's state is lower, and the atom or group that gains the moment is loose, that gets the difference back as motion, having been pulled back by too high a state. Otherwise the difference is lost. Whatever comes clear of the slab is taken out of the cell, and its energy is corrected for the rest of its way by calculating it and the slab apart. The run ends 60 fs after the last atom had 1 eV or was on its way out, or at a limit of time or steps. It goes on for up to 510 fs after the hardest collision while a halogen, or a projectile heavier than He, is driven in and most of the energy is potential, since it may then rebound. If a bond has changed, an atom other than H is over 2 Å from its place, or the slab has gained or lost an atom, it's then relaxed with its back held, which is a sudden quench.", "surface": "The slab was cut from the bulk crystal, with five atomic planes. Its lowest layers are held at the bulk's places, and their cut bonds are capped with H. Its top was annealed with the learned potential PET-MAD-S 1.6, and r²SCAN+rVV10 then chose among several forms. The crystal's own narrow channels run straight through the slab, to its held back. Its lowest empty level lies at its back. The cell is Si₄₅N₆₀F₉H₂₇, over 150 Å², and 8.3 Å thick. Here only 60 atoms count as its back, and the rest are free.", "known_errors": "This is one trajectory, and no yield or mean. The first collision changes smoothly with the aim and the energy, but what leaves and what damage stays can change wholly with a shift of a few tenths of an Å, as a real surface's vibrations would bring. The surface is undamaged, where one under a plasma is soon disordered. The electrons stay in their ground state, so an ion's neutralisation energy and any heating of the electrons are left out. Along the part of its path that lies no more than 1 Å outside the slab, Lindhard and Scharff's formula puts the projectile's loss to them at 2.1 eV (4% of its energy), which is only a rough guide for so slow an atom, and ignores the slab's gap, which should lessen it. The usual cells' sizes and frictions were tested with the learned potential NEP89 and a ZBL repulsion, on 780 impacts of Ar at 25 to 75 eV on 13 surfaces, against cells of about 800 to 1,500 atoms, which for the amorphous ones were wider but no deeper. The projectile's fate was the same in 97%, and the energy that it kept differed by a mean 0.4% of the impact's. Where either cell lost an atom off its top, both lost as many in about 70%. The counts of broken bonds differed by 28% of their mean. This sort of impact hasn't been checked against measurements.", "depths": "Depths count down from the host's top, which is the highest atom of its own elements in the slab at rest, outside any loose molecule, and are negative above that. Bonds are judged by distance.", "first_atoms_near_the_line_of_flight_in_r²SCAN": [{"atom": "H", "depth_Å": -0.69, "off_the_line_by_Å": 0.15, "bonded_to": "1 N", "its_shortest_bond_Å": 1.02, "Bader_charge_e": 0.53}, {"atom": "N", "depth_Å": 0.18, "off_the_line_by_Å": 0.52, "bonded_to": "2 Si and 1 H", "its_shortest_bond_Å": 1.02, "Bader_charge_e": -2.05}, {"atom": "Si", "depth_Å": 1.55, "off_the_line_by_Å": 0.7, "bonded_to": "4 N", "its_shortest_bond_Å": 1.71, "Bader_charge_e": 3.09}, {"atom": "N", "depth_Å": 1.45, "off_the_line_by_Å": 2.0, "bonded_to": "3 Si", "its_shortest_bond_Å": 1.74, "Bader_charge_e": -2.31}], "outcome_in_r²SCAN": "The Ar is reflected, and keeps 4.13 eV (8.3% of its energy). Knocked off the top: H. Once relaxed, the slab's remaining atoms are within 0.2 Å of their places, and no bond between them is broken or new.", "the_trajectory_in_r²SCAN": {"fs": 349, "steps": 371, "the_projectile's_greatest_depth_Å": 1.03, "its_closest_approaches_Å": {"F": 2.13, "H": 1.26, "N": 1.62, "Si": 1.87}, "falls_to_a_lower_electronic_state": ["0.59 eV at 41 fs, of which 0.39 went back into motion"], "what_came_clear": [{"what": "H", "through": "the top", "clear_after_fs": 51, "from_depths_Å": [-0.7], "kinetic_energy_far_away_eV": 5.24, "degrees_from_the_normal": 56, "cost_of_the_rest_of_its_way_when_taken_out_eV": 0.01}, {"what": "Ar", "through": "the top", "clear_after_fs": 217, "kinetic_energy_far_away_eV": 4.13, "degrees_from_the_normal": 9, "turned_by_degrees": 171, "cost_of_the_rest_of_its_way_when_taken_out_eV": 0.02}], "greatest_kinetic_energy_of_one_of_the_slab's_atoms_eV": {"Si": {"in_the_trajectory": 2.39, "from_a_head-on_collision_of_two_free_atoms": 48.48}, "N": {"in_the_trajectory": 10.39, "from_a_head-on_collision_of_two_free_atoms": 38.44}, "H": {"in_the_trajectory": 5.29, "from_a_head-on_collision_of_two_free_atoms": 4.8}, "F": {"in_the_trajectory": 1.81, "from_a_head-on_collision_of_two_free_atoms": 43.68}}, "where_the_energy_is_at_the_end_eV": {"the_motion_of_all_that_left": 9.37, "the_motion_of_all_that_stayed": 6.23, "potential_energy": 11.37, "taken_up_by_friction": 23.12, "lost_in_changes_of_electronic_state": 0.21, "lost_by_the_total's_error": -0.29}, "some_steps": {"columns": ["fs", "the projectile's depth, Å", "its kinetic energy, eV", "its nearest atom, Å", "the slab's kinetic energy, eV", "the potential energy, eV"], "rows": [[0.8, -3.64, 50.03, "H 2.96", 0.0, -0.03], [5.0, -2.99, 49.96, "H 2.31", 0.0, 0.04], [9.2, -2.34, 48.97, "H 1.68", 0.02, 1.01], [13.5, -1.7, 42.34, "H 1.26", 1.22, 6.45], [16.7, -1.27, 32.12, "H 1.45", 6.08, 11.81], [18.3, -1.09, 27.93, "N 1.65", 7.41, 14.66], [24.1, -0.48, 17.94, "N 1.68", 14.6, 17.47], [31.7, 0.12, 11.37, "Si 1.96", 16.98, 21.66], [76.2, 0.96, 0.61, "Si 2.58", 8.18, 31.71], [139.0, -0.59, 2.51, "F 2.30", 8.64, 23.61], [185.4, -2.45, 4.07, "F 2.98", 10.68, 16.87], [212.6, -3.66, 4.15, "F 3.52", 10.41, 15.13], [253.4, null, null, null, 9.35, 13.42], [335.0, null, null, null, 6.31, 11.96]]}}, "the_hardest_collision": {"about": "The step with the greatest force on the projectile, before anything had left. Its potential energy counts from the slab at rest and the projectile far away, and is a single point in each method on r²SCAN's structures.", "fs": 16.7, "depth_Å": -1.27, "nearest_atom": "H", "distance_Å": 1.45, "r²SCAN_force_eV_per_Å": 26.3, "the_projectile's_kinetic_energy_eV": 32.12, "potential_energy_eV": {"r²SCAN": 11.81, "r²SCAN+rVV10": 11.64, "PBEsol": 11.05, "RPBE": 12.17}, "the_methods'_spread": "1.12 eV, which is 2% of the impact's energy"}, "afterwards": {"about": "The slab was relaxed in r²SCAN to forces of 0.07 eV/Å, which can leave a few tenths of an eV of strain. The lasting energy is that of this slab, and of each atom or group that was taken out, relaxed and at rest, over the untouched slab's and the free projectile's. The other methods' are single points on r²SCAN's structures.", "lasting_energy_eV (negative is downhill)": {"r²SCAN": 4.95, "r²SCAN+rVV10": 4.98, "PBEsol": 5.05, "RPBE": 4.67}, "methods_on_its_sign": "they agree", "starting_places_with_no_like_atom_within_1_Å": "1 H", "net_moment_before_and_after_μB": [0.0, 1.0]}, "starting_structure": {"about": "36 atoms at and beneath the first contact, relaxed in r²SCAN. All places are in Cartesian Å, with x and y from the aim, and z from the host's top. The line of flight crosses x = y = 0 at z = 3.13.", "cell": [[-6.579, 11.395, 0.0], [-13.158, 0.0, 0.0], [0.0, 0.0, 22.3]], "r²SCAN_gap_on_these_k-points_eV": 4.78, "atoms": ["F -2.37 -1.59 1.17", "F -0.57 2.31 1.15", "F 1.73 -1.85 1.16", "H -0.06 0.13 0.69", "H 3.36 -0.32 0.69", "H 2.04 2.87 0.70", "H -4.54 -0.93 0.70", "H -3.21 3.48 0.69", "N -0.41 -2.91 0.00", "N -0.41 4.69 0.00", "Si -1.45 -1.55 -0.14", "Si 1.28 -2.68 -0.14", "Si -1.06 3.11 -0.14", "Si -1.06 -4.48 -0.14", "N -0.50 -0.15 -0.18", "N 3.83 -0.56 -0.18", "N 2.02 3.40 -0.17", "N -2.75 3.24 -0.18", "N -4.56 -0.40 -0.17", "N 2.02 -4.20 -0.17", "N 1.78 0.90 -1.45", "Si 0.06 0.70 -1.55", "Si 2.81 -0.50 -1.55", "Si 2.48 2.48 -1.55", "Si -4.10 -1.32 -1.55", "N -0.61 2.29 -1.58", "N 1.77 -1.87 -1.58", "N -2.39 -1.54 -1.58", "N -0.43 -0.11 -3.02", "N 3.76 -0.52 -3.02", "N -0.41 -2.90 -3.02", "Si -1.44 -1.52 -3.03", "Si 1.31 -2.70 -3.03", "Si -1.09 3.11 -3.03", "Si 0.07 0.68 -4.48", "N 1.78 0.89 -4.48"]}, "run_times": ["r²SCAN relaxation in VASP (141 atoms): 1,040 s on 32 vCPUs (AMD EPYC).", "single points of a free atom or molecule in VASP, in several spin states (r²SCAN), 2 runs (1 atoms): 30 to 32 s each on 16 vCPUs (AMD EPYC).", "a leg of a r²SCAN trajectory in VASP, 6 runs (142 atoms): 6,980 to 7,603 s each on 32 vCPUs (AMD EPYC).", "single points in VASP (r²SCAN, r²SCAN+rVV10, PBEsol, RPBE), 3 runs (140 to 142 atoms): 211 to 497 s each on 32 vCPUs (AMD EPYC, Intel Xeon).", "single points of a free atom or molecule in VASP, in several spin states (r²SCAN, r²SCAN+rVV10, PBEsol, RPBE), 2 runs (1 atoms): 54 to 65 s each on 16 vCPUs (AMD EPYC).", "r²SCAN relaxation in VASP, after an impact (140 atoms): 2,007 s on 32 vCPUs (AMD EPYC).", "r²SCAN single point in VASP, with Bader's charges by critic2 (141 atoms): 174 s on 32 vCPUs (AMD EPYC)."]}